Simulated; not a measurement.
{"material": "F-43m GaN(110) on F-43m BeTe(110)", "family": "junctions of semiconductors and insulators", "design": {"substrate": "BeTe", "film": "GaN F-43m", "fit": 1}, "method": "One abrupt interface between two stoichiometric slabs in vacuum, at 0 K, with the film strained to the substrate. Indices are on the axes of each space group's standard setting. Each crystal was relaxed beforehand in r²SCAN+rVV10 in VASP. The learned potential PET-MAD ranked its faces and endings, and with D3 chose the arrangement, and but for magnetic metals and some other magnets set the film's thinning and inner displacements and each slab's far face, which DFT holds as they are. r²SCAN+rVV10 in our DFT code (PAW, 480 eV, dipole correction) relaxed up to 6 Å on each side of the interface, and the same atoms of each slab alone, for up to three pairs of endings. The values are those of the pair with the highest work of separation less the cost of its two cuts, which is the potential's less what the bare slabs gain in DFT. Band edges are those of the unstrained bulk crystals in HSE06, plus any spin–orbit shift from r²SCAN in VASP, lined up by the atoms' potentials in each slab's middle, and followed to the interface along any field there.", "check_against_measurements": {"summary": "The valence offsets were compared with published measurements on 103 pairs, whatever face was measured, and the conduction offsets on 40, many of them derived from measured gaps. They were 0.91 and 0.93 eV off (root mean square). Half of the valence offsets were within 0.38 eV, but 19 missed by over 1 eV, and the worst by 3.9 eV. Sorted afterwards, those with a face that is said to be made neutral by a partly filled plane, or with a warning of a field, did no better than predicting no change, and those with a gap of over 6 eV were about 1.2 eV off. The work and the dipole are unchecked. About a fifth of the library was added after this comparison: most of its magnets, ordered alloys and semimetals, every crystal of over 24 atoms, and those with Pr, Nd or a noble gas.", "properties": {"valence offset": {"bar": "missed, with a mean error in a change of 0.92 eV, against a bar of 0.35 and 1.76 for predicting no change", "least_change_taken_as_resolved": "0.95 eV"}, "conduction offset": {"bar": "missed, with a mean error in a change of 0.70 eV, against a bar of 0.35 and 1.42 for predicting no change", "least_change_taken_as_resolved": "0.95 eV"}}}, "known_limit": "Our DFT code often warns that a k-mesh, which is shifted off Γ, lacks the crystal's symmetry. For 107 bulk crystals with that warning, the HSE06 gaps were within 0.1 eV of VASP's. Its effect on the slabs is untested.", "warnings": ["Nothing tests how far the two crystals would react in time, or whether this interface could be grown. Other faces, endings or oxygen contents can give very different values."], "caution": "Some of these results are doubtful; see the notes after them.", "substrate": {"formula": "BeTe", "space_group": "F-43m", "lattice_lengths_A": [5.645, 5.645, 5.645], "face": "(110)", "cells_in_the_ending": 1, "outer_planes_before_relaxing": "BeTe, BeTe at 2.0 Å", "on_the_relaxed_bare_face": "each element's outermost atom lies at a depth of 0.0 Å for Te and 0.6 Å for Be", "hse06_gap_eV": 2.38, "r2scan_rvv10_gap_without_spin_orbit_coupling_eV": 2.3, "spin_orbit_coupling_included": true, "bare_ionisation_energy_eV": 5.42, "bare_electron_affinity_eV": 3.03}, "film": {"formula": "GaN", "space_group": "F-43m", "lattice_lengths_A": [4.497, 4.497, 4.497], "face": "(110)", "cells_in_the_ending": 1, "outer_planes_before_relaxing": "GaN, GaN at 1.6 Å", "on_the_relaxed_bare_face": "each element's outermost atom lies at a depth of 0.0 Å for N and 0.2 Å for Ga", "note": "The lattice lengths are the unstrained crystal's, and the bare levels the strained film's.", "hse06_gap_eV": 3.0, "r2scan_rvv10_gap_without_spin_orbit_coupling_eV": 2.14, "spin_orbit_coupling_included": true, "bare_ionisation_energy_eV": 6.69, "bare_electron_affinity_eV": 3.69}, "fit": "3 cells of GaN(110) on 2 of BeTe(110), with [1-1-2] along [001], in 45.1 Å² and 112 atoms; the film is strained by +2.5% and +2.5% in the plane and −1.1% along its normal", "values": {"valence_offset_eV": -2.48, "conduction_offset_eV": -1.86, "work_of_separation_J_per_m2": 1.04, "shortest_distance_across_A": 1.59, "interface_dipole_eV": -1.21, "alignment": "staggered (type II), with the lower conduction edge in GaN and the higher valence edge in BeTe"}, "standard_errors": {}, "definitions": {"valence_offset_eV": "The film's valence edge less the substrate's.", "conduction_offset_eV": "The film's conduction edge less the substrate's.", "work_of_separation_J_per_m2": "The energy to part the interface into two relaxed slabs, with the film still strained.", "shortest_distance_across_A": "The shortest distance between an atom of the substrate and one of the film.", "interface_dipole_eV": "How far joining raises the film's levels against the substrate's, from where a common vacuum level puts them."}, "search": ["the learned potential PET-MAD, with D3's dispersion, relaxed 32 placings, and has a work of separation of 1.06 J/m² for this one", "BeTe ends, before relaxing and in one cell of its face, in BeTe, BeTe at 2.0 Å", "GaN ends, before relaxing and in one cell of its face, in GaN, GaN at 1.6 Å"], "other_endings": [], "bonding": "shortest distance across 1.59 Å (N–Be, the film's atom first); contacts within 1.17 times their covalent radii and 0.7 Å of both atoms' shortest: N–Be 4.4 per nm² at 1.59–1.65 Å, Ga–Te 4.4 per nm² at 2.59–2.71 Å", "structure": {"cell_A": [[0.0, 5.645, 0.0], [-7.983, 0.0, 0.0], [0.0, 0.0, 50.4]], "symbols": "Be Te Be Te Be Te Be Te Be Te Be Te Be Te Be Te Be Te Be Te Be Te Be Te Be Te Be Te Be Te Be Te Be Te Be Te Be Te Be Te Ga N Ga N Ga N Ga N Ga N Ga N Ga N Ga N Ga N Ga N Ga N Ga N Ga N Ga N Ga N Ga N Ga N Ga N Ga N Ga N Ga N Ga N Ga N Ga N Ga N Ga N Ga N Ga N Ga N Ga N Ga N Ga N Ga N Ga N Ga N Ga N", "substrate_atoms": 40, "positions_from_the_learned_potential_A": [[-1.99, 2.41, 7.17], [-3.99, 1.3, 6.53], [-3.99, 0.01, 8.61], [-1.99, 4.24, 8.69], [-1.99, 2.81, 10.68], [-3.99, 1.4, 10.66], [-3.99, 0.0, 12.65], [-2.0, 4.23, 12.65], [-2.0, 2.82, 14.65], [-3.99, 1.41, 14.65], [-3.99, 0.0, 16.64], [-2.0, 4.23, 16.64], [-2.0, 2.82, 18.64], [-3.99, 1.41, 18.64], [-4.02, 0.04, 20.69], [-2.0, 4.3, 20.55], [-1.98, 2.76, 22.36], [-3.92, 1.42, 22.69], [-3.95, 4.25, 25.24], [-1.78, 3.87, 24.5], [-5.98, 2.41, 7.17], [-7.98, 1.3, 6.53], [-7.98, 0.01, 8.61], [-5.98, 4.24, 8.69], [-5.99, 2.81, 10.68], [-7.98, 1.4, 10.66], [0.0, 0.0, 12.65], [-5.99, 4.23, 12.65], [-5.99, 2.82, 14.65], [-7.98, 1.41, 14.65], [-7.98, 0.0, 16.64], [-5.99, 4.23, 16.64], [-5.99, 2.82, 18.64], [0.0, 1.41, 18.64], [-7.96, 5.62, 20.67], [-5.99, 4.19, 20.62], [-5.99, 2.7, 22.64], [-0.07, 1.34, 22.72], [-0.96, 0.36, 24.98], [-5.97, 4.6, 24.13], [-0.58, 5.3, 43.66], [-1.41, 3.65, 43.87], [-0.7, 2.64, 42.37], [-1.4, 0.8, 42.34], [-0.71, 5.47, 40.73], [-6.71, 5.49, 40.76], [-0.72, 2.66, 39.19], [-1.39, 0.79, 39.19], [-0.72, 5.48, 37.62], [-6.72, 5.5, 37.62], [-3.38, 0.78, 36.04], [-1.39, 0.79, 36.04], [-0.72, 5.48, 34.47], [-1.39, 3.62, 34.47], [-0.72, 2.66, 32.9], [-1.39, 0.79, 32.9], [-0.72, 5.48, 31.33], [-6.72, 5.5, 31.32], [-0.7, 2.67, 29.76], [-1.4, 0.8, 29.71], [-0.69, 5.47, 28.16], [-6.73, 5.48, 28.18], [-0.64, 2.66, 26.66], [-1.38, 0.84, 26.48], [-3.24, 3.42, 43.66], [-4.07, 1.77, 43.87], [-3.37, 0.76, 42.37], [-4.06, 4.57, 42.34], [-3.37, 3.59, 40.73], [-1.39, 3.61, 40.76], [-3.38, 0.78, 39.19], [-4.06, 4.56, 39.19], [-3.38, 3.6, 37.62], [-1.39, 3.62, 37.62], [-6.04, 4.54, 36.04], [-4.06, 4.56, 36.04], [-3.38, 3.6, 34.47], [-4.06, 1.73, 34.47], [-3.38, 0.78, 32.9], [-4.06, 4.56, 32.9], [-3.37, 3.6, 31.35], [-1.4, 3.62, 31.32], [-3.38, 0.77, 29.81], [-4.06, 4.56, 29.78], [-3.36, 3.6, 28.25], [-1.41, 3.64, 28.18], [-3.25, 0.67, 26.89], [-4.09, 4.63, 26.77], [-5.9, 1.53, 43.66], [-6.73, 5.53, 43.87], [-6.03, 4.52, 42.37], [-6.72, 2.68, 42.34], [-6.03, 1.71, 40.73], [-4.05, 1.73, 40.76], [-6.04, 4.54, 39.19], [-6.72, 2.68, 39.19], [-6.04, 1.72, 37.62], [-4.06, 1.73, 37.62], [-0.72, 2.66, 36.04], [-6.72, 2.68, 36.04], [-6.04, 1.72, 34.47], [-6.72, 5.5, 34.47], [-6.04, 4.54, 32.9], [-6.72, 2.68, 32.9], [-6.04, 1.71, 31.35], [-4.06, 1.74, 31.33], [-6.05, 4.52, 29.78], [-6.71, 2.66, 29.79], [-6.07, 1.69, 28.19], [-4.05, 1.76, 28.18], [-6.08, 4.38, 26.72], [-6.78, 2.63, 26.75]], "relaxed_positions_A": [[-1.99, 2.41, 7.17], [-3.99, 1.3, 6.53], [-3.99, 0.01, 8.61], [-1.99, 4.24, 8.69], [-1.99, 2.81, 10.68], [-3.99, 1.4, 10.66], [-3.99, 0.0, 12.65], [-2.0, 4.23, 12.65], [-2.0, 2.82, 14.65], [-3.99, 1.41, 14.65], [-3.99, 0.0, 16.64], [-2.0, 4.23, 16.64], [-2.0, 2.82, 18.64], [-3.99, 1.41, 18.64], [-4.01, 0.04, 20.68], [-2.0, 4.29, 20.56], [-1.98, 2.76, 22.36], [-3.92, 1.44, 22.69], [-3.96, 4.26, 25.25], [-1.77, 3.89, 24.51], [-5.98, 2.41, 7.17], [-7.98, 1.3, 6.53], [-7.98, 0.01, 8.61], [-5.98, 4.24, 8.69], [-5.99, 2.81, 10.68], [-7.98, 1.4, 10.66], [0.0, 0.0, 12.65], [-5.99, 4.23, 12.65], [-5.99, 2.82, 14.65], [-7.98, 1.41, 14.65], [-7.98, 0.0, 16.64], [-5.99, 4.23, 16.64], [-5.99, 2.82, 18.64], [0.0, 1.41, 18.64], [-7.96, 5.62, 20.65], [-5.99, 4.2, 20.62], [-5.99, 2.73, 22.62], [-0.07, 1.36, 22.71], [-0.95, 0.4, 24.98], [-5.99, 4.63, 24.15], [-0.58, 5.3, 43.67], [-1.41, 3.66, 43.88], [-0.7, 2.65, 42.39], [-1.4, 0.81, 42.35], [-0.71, 5.48, 40.74], [-6.71, 5.49, 40.77], [-0.72, 2.66, 39.2], [-1.39, 0.8, 39.2], [-0.72, 5.49, 37.63], [-6.71, 5.5, 37.63], [-3.38, 0.78, 36.06], [-1.39, 0.8, 36.06], [-0.72, 5.49, 34.48], [-1.39, 3.62, 34.48], [-0.72, 2.66, 32.91], [-1.39, 0.8, 32.91], [-0.72, 5.49, 31.33], [-6.72, 5.5, 31.34], [-0.7, 2.67, 29.76], [-1.4, 0.81, 29.73], [-0.69, 5.48, 28.16], [-6.74, 5.49, 28.21], [-0.65, 2.67, 26.66], [-1.37, 0.85, 26.51], [-3.24, 3.42, 43.67], [-4.07, 1.77, 43.88], [-3.36, 0.76, 42.39], [-4.06, 4.57, 42.35], [-3.37, 3.6, 40.74], [-1.39, 3.61, 40.77], [-3.38, 0.78, 39.2], [-4.05, 4.56, 39.2], [-3.38, 3.6, 37.63], [-1.39, 3.62, 37.63], [-6.04, 4.54, 36.06], [-4.05, 4.56, 36.06], [-3.38, 3.6, 34.48], [-4.05, 1.74, 34.48], [-3.38, 0.78, 32.91], [-4.05, 4.56, 32.91], [-3.37, 3.61, 31.35], [-1.39, 3.62, 31.34], [-3.38, 0.78, 29.81], [-4.06, 4.57, 29.8], [-3.36, 3.61, 28.24], [-1.41, 3.65, 28.2], [-3.26, 0.69, 26.87], [-4.1, 4.64, 26.79], [-5.9, 1.54, 43.67], [-6.73, 5.54, 43.88], [-6.03, 4.53, 42.39], [-6.72, 2.69, 42.35], [-6.03, 1.71, 40.74], [-4.05, 1.73, 40.77], [-6.04, 4.54, 39.2], [-6.71, 2.68, 39.2], [-6.04, 1.72, 37.63], [-4.05, 1.74, 37.63], [-0.72, 2.66, 36.06], [-6.71, 2.68, 36.06], [-6.04, 1.72, 34.48], [-6.71, 5.5, 34.48], [-6.04, 4.54, 32.91], [-6.71, 2.68, 32.91], [-6.04, 1.71, 31.36], [-4.05, 1.74, 31.35], [-6.05, 4.52, 29.78], [-6.7, 2.66, 29.81], [-6.07, 1.69, 28.19], [-4.05, 1.77, 28.2], [-6.09, 4.39, 26.72], [-6.78, 2.64, 26.76]], "largest_force_eV_per_A": 0.063}, "notes_on_the_results": {"warnings": ["The joined cell has rearranged, moving an atom of Be in BeTe by 1.5 Å, and another search could end elsewhere."]}, "run_times": ["structure search with the learned potential PET-MAD and D3 (112 atoms): 189 s on 16 vCPUs (Intel Xeon).", "r²SCAN+rVV10 potentials and edges of a bulk crystal in our DFT code, 2 runs (2 atoms): 4 to 6 s each on 16 vCPUs (AMD EPYC).", "HSE06 band edges of a bulk crystal in our DFT code, 2 runs (2 atoms): 4 to 6 s each on 16 vCPUs (AMD EPYC, Intel Xeon).", "r²SCAN+rVV10 relaxation of a slab in our DFT code, 3 runs (40 to 112 atoms): 18 to 311 s each on 16 vCPUs (AMD EPYC).", "r²SCAN+rVV10 single point of a slab in our DFT code, 3 runs (40 to 112 atoms): 31 to 115 s each on 16 vCPUs (AMD EPYC, Intel Xeon)."]}